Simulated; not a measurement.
{"formula": "Fr5AgSb2", "space_group": "R-3m", "property": "effective masses", "method": {"name": "r²SCAN+rVV10 without spin–orbit coupling or phonons, as the bare bands' conductivity masses, averaged over each edge's carriers at 300 K", "program": "The DFT code and BoltzTraP2 26.3.1", "known_error": "In our tests against HSE06 with spin–orbit coupling, r²SCAN's mean masses were 8% off for the electrons of 12 semiconductors and 13% off for the holes of nine, which were mostly too light."}, "notes": ["A carrier's mass is the harmonic mean over directions.", "The distance to the next band is the least at one k-point, among the states within 0.1 eV of the edge.", "Coordinates of k are in the reciprocal axes of the conventional cell.", "The remaining notes are on the crystal's structure and ground state.", "Nearly all the compounds of Fr from which the hull is built are copies of like elements' compounds, so a missing competing phase is likelier than usual.", "Without spin–orbit coupling, a narrow gap in r²SCAN+rVV10 of a compound of Sb, Te, Hg or Tl can be too wide as well as too narrow."], "values": {"electron_mass_mₑ": 0.16, "electron_density_of_states_mass_mₑ": 0.15, "effective_density_of_conduction_states_at_300_K_per_cm3": 1.5e+18, "conduction_bottom_at": "Γ", "distance_to_the_next_conduction_band_eV": 1.01, "hole_mass_mₑ": 0.83, "hole_masses_by_direction_mₑ": {"in the ab plane": 0.81, "along c": 0.88}, "hole_density_of_states_mass_mₑ": 1.7, "effective_density_of_valence_states_at_300_K_per_cm3": 5.6e+19, "valence_top_at": "zone-boundary point k = (0.5, 0, 0.5)", "distance_to_the_next_valence_band_eV": 0.28}, "structure": {"cell": {"a": 6.543, "c": 30.42}, "sites": [["Fr", "3a", 0, 0, 0], ["Fr", "6c", 0, 0, 0.1374], ["Fr", "6c", 0, 0, 0.2828], ["Ag", "3b", 0, 0, 0.5], ["Sb", "6c", 0, 0, 0.4121]], "relaxed_in": "r²SCAN+rVV10", "starting_structure": "a guess, made by putting other elements into another crystal's structure, with its cell estimated from like compounds, by learned potentials and a fit to DFT's volumes"}, "ground_state": {"method": "r²SCAN+rVV10", "program": "dft", "energy_above_hull_meV_per_atom": 0, "magnetic_order": "none"}, "run_times": {"this_property": ["r²SCAN+rVV10 single point with band energies (8 atoms, 64 k-points, bands at 28 k-points): 23 s on 4 vCPUs (AMD EPYC).", "r²SCAN+rVV10 single point with band energies, 5 runs (8 atoms, 64 k-points): from 14 s (bands at 53 k-points) to 45 s (bands at 177 k-points) on 16 vCPUs, summing to 2.3 min.", "BoltzTraP2, band interpolation and Boltzmann transport (8 atoms, 4 bands, 396 irreducible k-points): 14 s on 4 vCPUs (AMD EPYC).", "Together these used 40 vCPU-minutes."]}}